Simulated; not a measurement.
{"formula": "Ga2AlSb3", "space_group": "I-4m2", "property": "surface energy and band edges", "of": {"face": "(1 0 1)", "terminations": ["Sb, with Al at 0.35 Å beneath it as cut", "Ga, with Sb at 0.35 Å and Ga at 1.41 Å beneath it as cut"]}, "method": {"name": "r²SCAN+rVV10 on a slab", "program": "dft"}, "notes": ["The cut breaks 4.9 Ga–Sb (2.65 Å) and 2.4 Al–Sb (2.66 Å) bonds per nm², for the two new faces together.", "The slab's two sides differ, so its energy and stress are their means, and any pair of numbers is in the order of the terminations.", "The slab is bare and stoichiometric. A learned potential (PET-OMat) chose its cut.", "The values leave out spin–orbit coupling.", "The remaining notes are on the crystal's structure and ground state.", "Without spin–orbit coupling, a narrow gap in r²SCAN+rVV10 of a compound of Sb, Te, Hg or Tl can be too wide as well as too narrow.", "With spin–orbit coupling a gap in r²SCAN+rVV10 is usually too narrow, so it needn't be nearer the real one than the gap without."], "caution": "Some of these results are doubtful; see the notes after them.", "values": {"mean_surface_energy_J_per_m2": null, "ionisation_energy_eV": null, "electron_affinity_eV": null}, "structure": {"cell": {"a": 4.329, "c": 18.37}, "sites": [["Ga", "4e", 0, 0, 0.3328], ["Al", "2a", 0, 0, 0], ["Sb", "2c", 0, 0.5, 0.25], ["Sb", "4f", 0, 0.5, 0.584]], "relaxed_in": "r²SCAN+rVV10", "starting_structure": "a guess, made by putting other elements into another crystal's structure, and relaxing or resizing it with learned potentials", "slab": {"atoms": 36, "thickness_A": 25.3, "surface_cell": {"a": 4.33, "b": 9.68, "gamma": 102.9}}}, "ground_state": {"method": "r²SCAN+rVV10", "program": "dft", "energy_above_hull_meV_per_atom": 3, "magnetic_order": "none"}, "notes_on_the_results": {"notes": ["As cut, the slab has an electric field inside, from a polar cut or from charge that passes between its sides, and it wasn't relaxed. Another termination of this face needn't have one. Such a field tilts a slab's levels, and makes its energy depend on its thickness. So its figures are unreliable, and none is given as a value."], "on_the_method": {"known_error": "None applies, since it gives no value."}}, "run_times": {"this_property": ["The learned potential PET-OMat, first guess at the structure, which DFT may not use (6 atoms): 15 s on 4 vCPUs (Intel Xeon).", "The learned potential PET-OMat, screening and relaxations of candidate slabs, 4 runs (at most 128 atoms): from 28 s (1 face) to 2.9 min (13 faces) on 16 vCPUs, summing to 5.0 min.", "r²SCAN+rVV10 relaxation in a fixed cell, 6 runs (cell with vacuum): from 20 s (24 atoms, 16 k-points, 4 steps) to 2.1 min (48 atoms, 12 k-points, 5 steps) on 16 vCPUs (AMD EPYC), summing to 5.2 min.", "r²SCAN+rVV10 single point, 16 runs: from 10 s (6 atoms, 224 k-points) to 3.4 min (36 atoms, 78 k-points, cell with vacuum) on 16 vCPUs (AMD EPYC), summing to 14 min.", "r²SCAN+rVV10 single point, 5 runs: from 19 s (6 atoms, 168 k-points) to 1.9 min (6 atoms, 1,248 k-points) on 4 vCPUs (AMD EPYC), summing to 3.7 min.", "r²SCAN+rVV10 single point with band energies, 3 runs (cell with vacuum): from 50 s (36 atoms, 25 k-points, bands at 20 k-points) to 1.9 min (48 atoms, 15 k-points, bands at 14 k-points) on 16 vCPUs (AMD EPYC), summing to 4.3 min.", "r²SCAN+rVV10 single point with band energies (6 atoms, 147 k-points, bands at 1 k-point): 8 s on 4 vCPUs (AMD EPYC).", "HSE06 single point with band energies (6 atoms, 147 k-points, bands at 3 k-points): 38 s on 16 vCPUs (AMD EPYC).", "HSE06 single point, 3 runs (cell with vacuum): from 6.7 min (24 atoms, 9 k-points) to 26 min (30 atoms, 6 k-points) on 16 vCPUs (AMD EPYC), summing to 42 min.", "Together these used 19 vCPU-hours.", "These runs were for 5 cuts of its faces together."]}}